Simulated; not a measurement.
{"series": "Clusters of 6 atoms on bare β-Si₃N₄(0001)", "what_changes": "the metal", "about": "These values are gathered from the members' own records, and the series may have further members that aren't given here. A pair of members is compared in the methods that have both. The methods disagree on it if two put it in opposite orders, each by more than any stated margin, and it's otherwise too close to tell if one is within that margin. Signs are counted likewise. A percentage is null where the mean size is within the margin. Agreement between methods doesn't show that they're right.", "quantities": [{"quantity": "heaped less flat, for the whole cluster (positive if flat is lower), in eV", "methods_and_checks": ["Slab DFT in our DFT code, on the lowest flat and heaped clusters that a search with learned potentials and DFT found. Each semilocal method relaxed those, and any hybrid's or VASP's values are single points. A positive binding is a gain. One that breaks or much stretches a bond of the slab counts as reacted, and is used only where no other was found, or where most clusters react. A cluster is heaped if an atom sits on top of others, or stands over 1.2 Å above one and clearly further from the slab, so an upright one counts. Any other is called flat, and can be tilted, puckered or even three-dimensional. Either may be a saddle. This method missed our own marks against measurements. In r²SCAN+rVV10, dimers' binding on metals had a median error of 47% (0.09 eV; always guessing the measured median gives 34%), too strong in 6 of 14, with the right sign in 10 of 11 changes over 0.1 eV. Lone atoms' binding, nearly all on metals, had a median error of 26% (0.53 eV; always guessing the measured median gives 15%), too strong in 21 of 26, with the right sign in 48 of 62 changes over 0.1 eV. Whether the flat cluster of six is the lower gave the observed wetting in 50 of 59 pairs, and wrongly said 'wets' in 9 and 'does not wet' in 0, while guessing that metals alone are wetted gets 50. No nitride, silica or passivated face was among these. The search can miss a form's lowest cluster, and the slab, its mesh or a sheet's cell can be too small. A search of twice the effort from another seed, on 25 random pairs whose surface mostly stays intact, ended over 0.1 eV lower for 8 of 129 structures and as much higher for 1 (by at most 1.2 eV, or 11% of that one's binding against free atoms). It found 6 forms that the first hadn't, and missed 3. With a denser mesh (and a metal one layer thicker) or a wider sheet, the binding per atom of 12 clusters of four against free atoms moved by at most 0.09 eV (2%). Heaped less flat moved by at most 0.11 eV (10% of its mean size), but for one case whose new search missed the lowest heap, by 2.0 eV."], "members": [{"member": "Ag", "note": "Its flat form's atoms differ in height by 0.8 Å, so that form isn't a level layer.", "r²SCAN+rVV10": 0.14, "PBEsol": -0.2, "rev-vdW-DF2": -0.07, "HSE06+D3(BJ)": 0.24}, {"member": "Al", "note": "Its flat form's atoms differ in height by 0.8 Å, so that form isn't a level layer. Its own record lists doubts.", "r²SCAN+rVV10": 0.68, "PBEsol": 0.68, "rev-vdW-DF2": 0.63, "HSE06+D3(BJ)": 0.71}, {"member": "Au", "note": "Its flat form's atoms differ in height by 1.5 Å, so that form isn't a level layer. In PBEsol its lone adatom is another, from a wider search.", "r²SCAN+rVV10": -0.22, "PBEsol": -0.13, "rev-vdW-DF2": -0.17, "HSE06+D3(BJ)": -0.22}, {"member": "Bi", "note": "Its own record lists doubts.", "r²SCAN+rVV10": 1.66, "PBEsol": 1.58, "rev-vdW-DF2": 1.54, "HSE06+D3(BJ)": 1.81}, {"member": "Co", "note": "Its heaped form reaches 1.3 Å deeper than the flat one, into the surface or a hollow of it, and so isn't a mound on top. Its own record lists doubts.", "r²SCAN+rVV10": 1.01, "PBEsol": 0.85, "rev-vdW-DF2": 0.99, "HSE06+D3(BJ)": 1.28}, {"member": "Cu", "note": "Its own record lists doubts.", "r²SCAN+rVV10": 0.08, "PBEsol": 0.11, "rev-vdW-DF2": -0.03, "HSE06+D3(BJ)": 0.28}, {"member": "Fe", "note": "Its flat form's atoms differ in height by 1.2 Å, so that form isn't a level layer. Its own record lists doubts.", "r²SCAN+rVV10": 1.03, "PBEsol": 0.79, "rev-vdW-DF2": 0.72, "HSE06+D3(BJ)": 1.82}, {"member": "In", "r²SCAN+rVV10": 1.11, "PBEsol": 1.09, "rev-vdW-DF2": 1.2, "HSE06+D3(BJ)": 1.27}, {"member": "Ir", "note": "Its own record lists doubts.", "r²SCAN+rVV10": 0.21, "PBEsol": -0.02, "rev-vdW-DF2": 0.01, "HSE06+D3(BJ)": 0.88}, {"member": "Mg", "note": "Its flat form's atoms differ in height by 1.3 Å, so that form isn't a level layer. Its heaped form reaches 1.0 Å deeper than the flat one, into the surface or a hollow of it, and so isn't a mound on top. Its own record lists doubts.", "r²SCAN+rVV10": 0.9, "PBEsol": 0.89, "rev-vdW-DF2": 0.86, "HSE06+D3(BJ)": 0.96}, {"member": "Mn", "note": "Its flat form's atoms differ in height by 0.9 Å, so that form isn't a level layer. Its heaped form reaches 1.7 Å deeper than the flat one, into the surface or a hollow of it, and so isn't a mound on top. Its own record lists doubts.", "r²SCAN+rVV10": 0.89, "HSE06+D3(BJ)": 0.62}, {"member": "Mo", "note": "Its flat form's atoms differ in height by 0.9 Å, so that form isn't a level layer. Its heaped form reaches 1.3 Å deeper than the flat one, into the surface or a hollow of it, and so isn't a mound on top. Its own record lists doubts.", "r²SCAN+rVV10": 0.64, "HSE06+D3(BJ)": 0.79}, {"member": "Nb", "note": "Its flat form's atoms differ in height by 0.9 Å, so that form isn't a level layer. Its heaped form reaches 1.4 Å deeper than the flat one, into the surface or a hollow of it, and so isn't a mound on top. Its own record lists doubts.", "r²SCAN+rVV10": -0.04, "rev-vdW-DF2": -0.34, "HSE06+D3(BJ)": -0.27}, {"member": "Ni", "note": "Its own record lists doubts.", "r²SCAN+rVV10": 0.75, "PBEsol": 0.77, "rev-vdW-DF2": 0.59, "HSE06+D3(BJ)": 0.84}, {"member": "Pd", "note": "Its flat form's atoms differ in height by 0.9 Å, so that form isn't a level layer. Its own record lists doubts.", "r²SCAN+rVV10": 1.93, "PBEsol": 1.72, "rev-vdW-DF2": 1.78, "HSE06+D3(BJ)": 2.29}, {"member": "Pt", "note": "Its flat form's atoms differ in height by 1.2 Å, so that form isn't a level layer. Its own record lists doubts.", "r²SCAN+rVV10": 1.14, "PBEsol": 1.08, "rev-vdW-DF2": 1.15, "HSE06+D3(BJ)": 1.43}, {"member": "Re", "note": "Its own record lists doubts.", "r²SCAN+rVV10": -0.68, "PBEsol": -1.24, "rev-vdW-DF2": -1.2, "HSE06+D3(BJ)": -0.07}, {"member": "Rh", "note": "A reacted structure lies 0.3 eV lower in r²SCAN+rVV10. Its own record lists doubts.", "r²SCAN+rVV10": 1.16, "PBEsol": 0.9, "rev-vdW-DF2": 0.91, "HSE06+D3(BJ)": 1.34}, {"member": "Ru", "note": "Its own record lists doubts.", "r²SCAN+rVV10": 1.13, "PBEsol": 0.81, "rev-vdW-DF2": 0.65, "HSE06+D3(BJ)": 1.9}, {"member": "Sb", "note": "Its flat form's atoms differ in height by 0.8 Å, so that form isn't a level layer. Its own record lists doubts.", "r²SCAN+rVV10": 0.21, "PBEsol": 0.28, "rev-vdW-DF2": 0.41, "HSE06+D3(BJ)": 0.13}, {"member": "Sn", "note": "Its own record lists doubts.", "r²SCAN+rVV10": 1.7, "PBEsol": 1.65, "rev-vdW-DF2": 1.82, "HSE06+D3(BJ)": 1.88}, {"member": "Ta", "note": "Its flat form's atoms differ in height by 1.5 Å, so that form isn't a level layer. Its heaped form reaches 1.4 Å deeper than the flat one, into the surface or a hollow of it, and so isn't a mound on top. A reacted structure lies 1.9 eV lower in r²SCAN+rVV10. Its own record lists doubts.", "r²SCAN+rVV10": 0.75, "HSE06+D3(BJ)": 0.44}, {"member": "W", "note": "Its flat form's atoms differ in height by 1.6 Å, so that form isn't a level layer. Its own record lists doubts.", "r²SCAN+rVV10": -0.47, "PBEsol": -0.55, "rev-vdW-DF2": -0.31, "HSE06+D3(BJ)": -0.65}, {"member": "Zn", "note": "Its flat form's atoms differ in height by 0.8 Å, so that form isn't a level layer. In PBEsol and rev-vdW-DF2 a structure is from another search. Its own record lists doubts.", "r²SCAN+rVV10": 0.95, "rev-vdW-DF2": 0.63, "HSE06+D3(BJ)": 0.96}], "agreement": {"margin": 0.05, "all methods": {"on_each_member's_sign": {"agree": 20, "disagree": 1, "too_close_to_tell": 3}, "on_each_pair's_order": {"agree": 220, "disagree": 33, "too_close_to_tell": 23}}, "HSE06+D3(BJ) against r²SCAN+rVV10": {"on_each_member's_sign": {"agree": 23, "disagree": 0, "too_close_to_tell": 1}, "on_each_pair's_order": {"agree": 238, "disagree": 18, "too_close_to_tell": 20}, "mean_difference": 0.167, "mean_absolute_difference_as_percent_of_the_mean_size": 31.5, "mean_absolute_difference_in_changes_between_members_as_percent_of_their_mean_size": 44.2}, "rev-vdW-DF2 against r²SCAN+rVV10": {"on_each_member's_sign": {"agree": 17, "disagree": 1, "too_close_to_tell": 3}, "on_each_pair's_order": {"agree": 184, "disagree": 6, "too_close_to_tell": 20}, "mean_difference": -0.124, "mean_absolute_difference_as_percent_of_the_mean_size": 22.5, "mean_absolute_difference_in_changes_between_members_as_percent_of_their_mean_size": 27.7}, "PBEsol against r²SCAN+rVV10": {"on_each_member's_sign": {"agree": 17, "disagree": 1, "too_close_to_tell": 1}, "on_each_pair's_order": {"agree": 150, "disagree": 5, "too_close_to_tell": 16}, "mean_difference": -0.127, "mean_absolute_difference_as_percent_of_the_mean_size": 17.5, "mean_absolute_difference_in_changes_between_members_as_percent_of_their_mean_size": 22.2}}}, {"quantity": "binding per atom, against lone adatoms, in eV", "methods_and_checks": ["Slab DFT in our DFT code, on the lowest flat and heaped clusters that a search with learned potentials and DFT found. Each semilocal method relaxed those, and any hybrid's or VASP's values are single points. A positive binding is a gain. One that breaks or much stretches a bond of the slab counts as reacted, and is used only where no other was found, or where most clusters react. A cluster is heaped if an atom sits on top of others, or stands over 1.2 Å above one and clearly further from the slab, so an upright one counts. Any other is called flat, and can be tilted, puckered or even three-dimensional. Either may be a saddle. This method missed our own marks against measurements. In r²SCAN+rVV10, dimers' binding on metals had a median error of 47% (0.09 eV; always guessing the measured median gives 34%), too strong in 6 of 14, with the right sign in 10 of 11 changes over 0.1 eV. Lone atoms' binding, nearly all on metals, had a median error of 26% (0.53 eV; always guessing the measured median gives 15%), too strong in 21 of 26, with the right sign in 48 of 62 changes over 0.1 eV. Whether the flat cluster of six is the lower gave the observed wetting in 50 of 59 pairs, and wrongly said 'wets' in 9 and 'does not wet' in 0, while guessing that metals alone are wetted gets 50. No nitride, silica or passivated face was among these. The search can miss a form's lowest cluster, and the slab, its mesh or a sheet's cell can be too small. A search of twice the effort from another seed, on 25 random pairs whose surface mostly stays intact, ended over 0.1 eV lower for 8 of 129 structures and as much higher for 1 (by at most 1.2 eV, or 11% of that one's binding against free atoms). It found 6 forms that the first hadn't, and missed 3. With a denser mesh (and a metal one layer thicker) or a wider sheet, the binding per atom of 12 clusters of four against free atoms moved by at most 0.09 eV (2%). Heaped less flat moved by at most 0.11 eV (10% of its mean size), but for one case whose new search missed the lowest heap, by 2.0 eV."], "members": [{"member": "Ag", "note": "Its flat form's atoms differ in height by 0.8 Å, so that form isn't a level layer.", "r²SCAN+rVV10": 0.24, "PBEsol": 0.3, "rev-vdW-DF2": 0.37, "HSE06+D3(BJ)": 0.28}, {"member": "Al", "note": "Its flat form's atoms differ in height by 0.8 Å, so that form isn't a level layer. Its own record lists doubts.", "r²SCAN+rVV10": -0.66, "PBEsol": -0.32, "rev-vdW-DF2": -0.24, "HSE06+D3(BJ)": -0.5}, {"member": "Au", "note": "Its flat form's atoms differ in height by 1.5 Å, so that form isn't a level layer. In PBEsol its lone adatom is another, from a wider search.", "r²SCAN+rVV10": 0.62, "PBEsol": 0.51, "rev-vdW-DF2": 0.61, "HSE06+D3(BJ)": 0.62}, {"member": "Bi", "note": "Its own record lists doubts.", "r²SCAN+rVV10": 0.77, "PBEsol": 0.82, "rev-vdW-DF2": 0.75, "HSE06+D3(BJ)": 0.91}, {"member": "Co", "note": "Its heaped form reaches 1.3 Å deeper than the flat one, into the surface or a hollow of it, and so isn't a mound on top. Its own record lists doubts.", "r²SCAN+rVV10": -0.14, "PBEsol": -0.04, "rev-vdW-DF2": 0.01, "HSE06+D3(BJ)": -0.18}, {"member": "Cu", "note": "Its own record lists doubts.", "r²SCAN+rVV10": 0.16, "PBEsol": 0.22, "rev-vdW-DF2": 0.28, "HSE06+D3(BJ)": 0.21}, {"member": "Fe", "note": "Its flat form's atoms differ in height by 1.2 Å, so that form isn't a level layer. Its own record lists doubts.", "r²SCAN+rVV10": -0.37, "PBEsol": -0.21, "rev-vdW-DF2": -0.2, "HSE06+D3(BJ)": -0.46}, {"member": "In", "r²SCAN+rVV10": 0.39, "PBEsol": 0.47, "rev-vdW-DF2": 0.33, "HSE06+D3(BJ)": 0.46}, {"member": "Ir", "note": "Its own record lists doubts.", "r²SCAN+rVV10": 0.26, "PBEsol": 0.13, "rev-vdW-DF2": 0.25, "HSE06+D3(BJ)": 0.22}, {"member": "Mg", "note": "Its flat form's atoms differ in height by 1.3 Å, so that form isn't a level layer. Its heaped form reaches 1.0 Å deeper than the flat one, into the surface or a hollow of it, and so isn't a mound on top. Its own record lists doubts.", "r²SCAN+rVV10": -0.46, "PBEsol": -0.21, "rev-vdW-DF2": -0.16, "HSE06+D3(BJ)": -0.33}, {"member": "Mn", "note": "Its flat form's atoms differ in height by 0.9 Å, so that form isn't a level layer. Its heaped form reaches 1.7 Å deeper than the flat one, into the surface or a hollow of it, and so isn't a mound on top. Its own record lists doubts.", "r²SCAN+rVV10": -0.75, "HSE06+D3(BJ)": -0.73}, {"member": "Mo", "note": "Its flat form's atoms differ in height by 0.9 Å, so that form isn't a level layer. Its heaped form reaches 1.3 Å deeper than the flat one, into the surface or a hollow of it, and so isn't a mound on top. Its own record lists doubts.", "r²SCAN+rVV10": -0.2, "PBEsol": -0.06, "rev-vdW-DF2": -0.03, "HSE06+D3(BJ)": -0.32}, {"member": "Nb", "note": "Its flat form's atoms differ in height by 0.9 Å, so that form isn't a level layer. Its heaped form reaches 1.4 Å deeper than the flat one, into the surface or a hollow of it, and so isn't a mound on top. Its own record lists doubts.", "r²SCAN+rVV10": -0.56, "rev-vdW-DF2": -0.49, "HSE06+D3(BJ)": -0.42}, {"member": "Ni", "note": "Its own record lists doubts.", "r²SCAN+rVV10": 0.04, "PBEsol": -0.08, "rev-vdW-DF2": 0.0, "HSE06+D3(BJ)": -0.04}, {"member": "Pd", "note": "Its flat form's atoms differ in height by 0.9 Å, so that form isn't a level layer. Its own record lists doubts.", "r²SCAN+rVV10": -0.06, "PBEsol": -0.2, "rev-vdW-DF2": -0.1, "HSE06+D3(BJ)": -0.01}, {"member": "Pt", "note": "Its flat form's atoms differ in height by 1.2 Å, so that form isn't a level layer. Its own record lists doubts.", "r²SCAN+rVV10": 0.05, "PBEsol": -0.12, "rev-vdW-DF2": 0.0, "HSE06+D3(BJ)": 0.03}, {"member": "Re", "note": "Its own record lists doubts.", "r²SCAN+rVV10": 0.46, "PBEsol": 0.68, "rev-vdW-DF2": 0.75, "HSE06+D3(BJ)": 0.08}, {"member": "Rh", "note": "A reacted structure lies 0.3 eV lower in r²SCAN+rVV10. Its own record lists doubts.", "r²SCAN+rVV10": 0.09, "PBEsol": 0.04, "rev-vdW-DF2": 0.12, "HSE06+D3(BJ)": 0.08}, {"member": "Ru", "note": "Its own record lists doubts.", "r²SCAN+rVV10": 0.12, "PBEsol": 0.23, "rev-vdW-DF2": 0.28, "HSE06+D3(BJ)": -0.05}, {"member": "Sb", "note": "Its flat form's atoms differ in height by 0.8 Å, so that form isn't a level layer. Its own record lists doubts.", "r²SCAN+rVV10": 0.56, "PBEsol": 0.58, "rev-vdW-DF2": 0.62, "HSE06+D3(BJ)": 0.63}, {"member": "Sn", "note": "Its own record lists doubts.", "r²SCAN+rVV10": 0.49, "PBEsol": 0.47, "rev-vdW-DF2": 0.39, "HSE06+D3(BJ)": 0.49}, {"member": "Ta", "note": "Its flat form's atoms differ in height by 1.5 Å, so that form isn't a level layer. Its heaped form reaches 1.4 Å deeper than the flat one, into the surface or a hollow of it, and so isn't a mound on top. A reacted structure lies 1.9 eV lower in r²SCAN+rVV10. Its own record lists doubts.", "r²SCAN+rVV10": -1.01, "PBEsol": -1.05, "rev-vdW-DF2": -0.98, "HSE06+D3(BJ)": -0.93}, {"member": "W", "note": "Its flat form's atoms differ in height by 1.6 Å, so that form isn't a level layer. Its own record lists doubts.", "r²SCAN+rVV10": -0.19, "PBEsol": -0.04, "rev-vdW-DF2": -0.01, "HSE06+D3(BJ)": -0.34}, {"member": "Zn", "note": "Its flat form's atoms differ in height by 0.8 Å, so that form isn't a level layer. In PBEsol and rev-vdW-DF2 a structure is from another search. Its own record lists doubts.", "r²SCAN+rVV10": 0.14, "PBEsol": 0.23, "rev-vdW-DF2": 0.11, "HSE06+D3(BJ)": 0.18}], "agreement": {"margin": 0.04, "all methods": {"on_each_member's_sign": {"agree": 16, "disagree": 2, "too_close_to_tell": 6}, "on_each_pair's_order": {"agree": 224, "disagree": 23, "too_close_to_tell": 29}}, "HSE06+D3(BJ) against r²SCAN+rVV10": {"on_each_member's_sign": {"agree": 20, "disagree": 1, "too_close_to_tell": 3}, "on_each_pair's_order": {"agree": 247, "disagree": 7, "too_close_to_tell": 22}, "mean_difference": -0.00458, "mean_absolute_difference_as_percent_of_the_mean_size": 23.8, "mean_absolute_difference_in_changes_between_members_as_percent_of_their_mean_size": 24.6}, "rev-vdW-DF2 against r²SCAN+rVV10": {"on_each_member's_sign": {"agree": 18, "disagree": 0, "too_close_to_tell": 5}, "on_each_pair's_order": {"agree": 221, "disagree": 6, "too_close_to_tell": 26}, "mean_difference": 0.0835, "mean_absolute_difference_as_percent_of_the_mean_size": 32.8, "mean_absolute_difference_in_changes_between_members_as_percent_of_their_mean_size": 29.6}, "PBEsol against r²SCAN+rVV10": {"on_each_member's_sign": {"agree": 17, "disagree": 1, "too_close_to_tell": 4}, "on_each_pair's_order": {"agree": 199, "disagree": 12, "too_close_to_tell": 20}, "mean_difference": 0.0477, "mean_absolute_difference_as_percent_of_the_mean_size": 34.9, "mean_absolute_difference_in_changes_between_members_as_percent_of_their_mean_size": 32.0}}}, {"quantity": "energy per atom over the bulk metal, in eV", "methods_and_checks": ["Slab DFT in our DFT code, on the lowest flat and heaped clusters that a search with learned potentials and DFT found. Each semilocal method relaxed those, and any hybrid's or VASP's values are single points. A positive binding is a gain. One that breaks or much stretches a bond of the slab counts as reacted, and is used only where no other was found, or where most clusters react. A cluster is heaped if an atom sits on top of others, or stands over 1.2 Å above one and clearly further from the slab, so an upright one counts. Any other is called flat, and can be tilted, puckered or even three-dimensional. Either may be a saddle. This method missed our own marks against measurements. In r²SCAN+rVV10, dimers' binding on metals had a median error of 47% (0.09 eV; always guessing the measured median gives 34%), too strong in 6 of 14, with the right sign in 10 of 11 changes over 0.1 eV. Lone atoms' binding, nearly all on metals, had a median error of 26% (0.53 eV; always guessing the measured median gives 15%), too strong in 21 of 26, with the right sign in 48 of 62 changes over 0.1 eV. Whether the flat cluster of six is the lower gave the observed wetting in 50 of 59 pairs, and wrongly said 'wets' in 9 and 'does not wet' in 0, while guessing that metals alone are wetted gets 50. No nitride, silica or passivated face was among these. The search can miss a form's lowest cluster, and the slab, its mesh or a sheet's cell can be too small. A search of twice the effort from another seed, on 25 random pairs whose surface mostly stays intact, ended over 0.1 eV lower for 8 of 129 structures and as much higher for 1 (by at most 1.2 eV, or 11% of that one's binding against free atoms). It found 6 forms that the first hadn't, and missed 3. With a denser mesh (and a metal one layer thicker) or a wider sheet, the binding per atom of 12 clusters of four against free atoms moved by at most 0.09 eV (2%). Heaped less flat moved by at most 0.11 eV (10% of its mean size), but for one case whose new search missed the lowest heap, by 2.0 eV."], "members": [{"member": "Ag", "note": "Its flat form's atoms differ in height by 0.8 Å, so that form isn't a level layer.", "r²SCAN+rVV10": 0.43, "PBEsol": 0.36, "rev-vdW-DF2": 0.33}, {"member": "Al", "note": "Its flat form's atoms differ in height by 0.8 Å, so that form isn't a level layer. Its own record lists doubts.", "r²SCAN+rVV10": -0.78, "PBEsol": -0.74, "rev-vdW-DF2": -0.9}, {"member": "Au", "note": "Its flat form's atoms differ in height by 1.5 Å, so that form isn't a level layer. In PBEsol its lone adatom is another, from a wider search.", "r²SCAN+rVV10": 0.42, "PBEsol": 0.37, "rev-vdW-DF2": 0.28}, {"member": "Co", "note": "Its heaped form reaches 1.3 Å deeper than the flat one, into the surface or a hollow of it, and so isn't a mound on top. Its own record lists doubts.", "r²SCAN+rVV10": 0.44, "PBEsol": 0.74, "rev-vdW-DF2": 0.64}, {"member": "Cu", "note": "Its own record lists doubts.", "r²SCAN+rVV10": 0.3, "PBEsol": 0.25, "rev-vdW-DF2": 0.2}, {"member": "Fe", "note": "Its flat form's atoms differ in height by 1.2 Å, so that form isn't a level layer. Its own record lists doubts.", "r²SCAN+rVV10": 0.42, "PBEsol": 0.73, "rev-vdW-DF2": 0.63}, {"member": "Ir", "note": "Its own record lists doubts.", "r²SCAN+rVV10": 1.31, "PBEsol": 1.38, "rev-vdW-DF2": 1.24}, {"member": "Mg", "note": "Its flat form's atoms differ in height by 1.3 Å, so that form isn't a level layer. Its heaped form reaches 1.0 Å deeper than the flat one, into the surface or a hollow of it, and so isn't a mound on top. Its own record lists doubts.", "r²SCAN+rVV10": -1.34, "PBEsol": -1.22, "rev-vdW-DF2": -1.34}, {"member": "Mo", "note": "Its flat form's atoms differ in height by 0.9 Å, so that form isn't a level layer. Its heaped form reaches 1.3 Å deeper than the flat one, into the surface or a hollow of it, and so isn't a mound on top. Its own record lists doubts.", "r²SCAN+rVV10": 1.08, "PBEsol": 1.16, "rev-vdW-DF2": 1.1}, {"member": "Nb", "note": "Its flat form's atoms differ in height by 0.9 Å, so that form isn't a level layer. Its heaped form reaches 1.4 Å deeper than the flat one, into the surface or a hollow of it, and so isn't a mound on top. Its own record lists doubts.", "r²SCAN+rVV10": 0.37, "rev-vdW-DF2": 0.42}, {"member": "Ni", "note": "Its own record lists doubts.", "r²SCAN+rVV10": 0.35, "PBEsol": 0.42, "rev-vdW-DF2": 0.35}, {"member": "Pd", "note": "Its flat form's atoms differ in height by 0.9 Å, so that form isn't a level layer. Its own record lists doubts.", "r²SCAN+rVV10": 0.16, "PBEsol": 0.13, "rev-vdW-DF2": 0.08}, {"member": "Pt", "note": "Its flat form's atoms differ in height by 1.2 Å, so that form isn't a level layer. Its own record lists doubts.", "r²SCAN+rVV10": 0.47, "PBEsol": 0.45, "rev-vdW-DF2": 0.37}, {"member": "Re", "note": "Its own record lists doubts.", "r²SCAN+rVV10": 1.74, "PBEsol": 1.77, "rev-vdW-DF2": 1.64}, {"member": "Rh", "note": "A reacted structure lies 0.3 eV lower in r²SCAN+rVV10. Its own record lists doubts.", "r²SCAN+rVV10": 0.65, "PBEsol": 0.76, "rev-vdW-DF2": 0.66}, {"member": "Ru", "note": "Its own record lists doubts.", "r²SCAN+rVV10": 1.24, "PBEsol": 1.41, "rev-vdW-DF2": 1.31}, {"member": "Ta", "note": "Its flat form's atoms differ in height by 1.5 Å, so that form isn't a level layer. Its heaped form reaches 1.4 Å deeper than the flat one, into the surface or a hollow of it, and so isn't a mound on top. A reacted structure lies 1.9 eV lower in r²SCAN+rVV10. Its own record lists doubts.", "r²SCAN+rVV10": 0.97, "PBEsol": 1.02, "rev-vdW-DF2": 0.93}, {"member": "W", "note": "Its flat form's atoms differ in height by 1.6 Å, so that form isn't a level layer. Its own record lists doubts.", "r²SCAN+rVV10": 1.85, "PBEsol": 1.76, "rev-vdW-DF2": 1.69}, {"member": "Zn", "note": "Its flat form's atoms differ in height by 0.8 Å, so that form isn't a level layer. In PBEsol and rev-vdW-DF2 a structure is from another search. Its own record lists doubts.", "r²SCAN+rVV10": -0.34, "PBEsol": -0.32, "rev-vdW-DF2": -0.41}], "agreement": {"margin": 0.04, "all methods": {"on_each_member's_sign": {"agree": 19, "disagree": 0}, "on_each_pair's_order": {"agree": 151, "disagree": 7, "too_close_to_tell": 13}}, "rev-vdW-DF2 against r²SCAN+rVV10": {"on_each_member's_sign": {"agree": 19, "disagree": 0}, "on_each_pair's_order": {"agree": 152, "disagree": 6, "too_close_to_tell": 13}, "mean_difference": -0.0274, "mean_absolute_difference_as_percent_of_the_mean_size": 11.2, "mean_absolute_difference_in_changes_between_members_as_percent_of_their_mean_size": 13.2}, "PBEsol against r²SCAN+rVV10": {"on_each_member's_sign": {"agree": 18, "disagree": 0}, "on_each_pair's_order": {"agree": 137, "disagree": 3, "too_close_to_tell": 13}, "mean_difference": 0.0589, "mean_absolute_difference_as_percent_of_the_mean_size": 11.8, "mean_absolute_difference_in_changes_between_members_as_percent_of_their_mean_size": 14.1}}}]}